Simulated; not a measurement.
{"series": "Hf in place of Au at the dislocations of Au", "what_changes": "the dislocation", "about": "These values are gathered from the members' own records, and the series may have further members that aren't given here. A pair of members is compared in the methods that have both. The methods disagree on it if two put it in opposite orders, each by more than any stated margin, and it's otherwise too close to tell if one is within that margin. Signs are counted likewise. A percentage is null where the mean size is within the margin. Agreement between methods doesn't show that they're right.", "quantities": [{"quantity": "the binding energy at the best place found, in eV (positive for attraction)", "methods_and_checks": ["Plane-wave PAW DFT, on periodic arrays of dislocations 1 to 4 nm apart. PBEsol relaxed the structures, or RPBE those of Fe, Co and Ni, and the other methods are single points. This kind of calculation narrowly missed its check against measurements. r²SCAN gave 9 of 13 bindings within a factor of 1.5 (median error 18%), while H in Al, N in Fe, O in Ta and Ag in Al were 36 to 70% too weak. Differences between like cases had 13 of 16 signs right, but a median error of 53%, where 50% was allowed. That covers only the hosts Al, Fe, Ni, Cu, Ag, Ta and W."], "members": [{"member": "1/2⟨110⟩ 60° dislocation", "note": "Its record lists doubts.", "PBEsol": 0.02, "r²SCAN": -0.03, "RPBE": -0.05}, {"member": "1/2⟨110⟩ edge dislocation", "note": "Its record lists doubts.", "PBEsol": 0.04, "r²SCAN": 0.06, "RPBE": 0.06}], "agreement": {"margin": 0.03, "all methods": {"on_each_member's_sign": {"agree": 1, "disagree": 0, "too_close_to_tell": 1}, "on_each_pair's_order": {"agree": 0, "disagree": 0, "too_close_to_tell": 1}}, "r²SCAN against PBEsol": {"on_each_member's_sign": {"agree": 1, "disagree": 0, "too_close_to_tell": 1}, "on_each_pair's_order": {"agree": 0, "disagree": 0, "too_close_to_tell": 1}, "mean_difference": -0.015, "mean_absolute_difference_as_percent_of_the_mean_size": null, "mean_absolute_difference_in_changes_between_members_as_percent_of_their_mean_size": null}, "RPBE against PBEsol": {"on_each_member's_sign": {"agree": 1, "disagree": 0, "too_close_to_tell": 1}, "on_each_pair's_order": {"agree": 0, "disagree": 0, "too_close_to_tell": 1}, "mean_difference": -0.025, "mean_absolute_difference_as_percent_of_the_mean_size": null, "mean_absolute_difference_in_changes_between_members_as_percent_of_their_mean_size": null}}}]}